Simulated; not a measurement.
{"formula": "Y4N2Te3", "space_group": "P2_1/c", "property": "band gap", "method": {"name": "HSE06, without phonons or spin–orbit coupling, but for the values that name the coupling", "program": "dft", "known_error": "In our tests on 150 semiconductors to which it gave 1 to 4 eV, HSE06 missed the measured gap by 0.3 eV on average, and was up to about 1 eV too narrow in ionic ones."}, "notes": ["HSE06's band edges were sought on its k-mesh, at points where the ground state's bands lie at or near their edges, and where its own levels pointed to a narrower gap. So a place that symmetry doesn't fix is usually taken from those bands, and is only rough.", "The change that spin–orbit coupling makes to the gap is from HSE06 made self-consistent with it.", "In our tests on 16 gaps under 4 eV, HSE06 with the coupling was 0.2 eV narrower than measured on average, and it can be 1 eV narrower in an ionic crystal.", "Coordinates of k are in the reciprocal axes of the conventional cell."], "structure": {"cell": {"a": 7.21, "b": 11.697, "c": 13.016, "beta": 122.13}, "sites": [["Y", "4e", 0.0608, 0.1586, 0.3876], ["Y", "4e", 0.1348, 0.105, 0.1653], ["Y", "4e", 0.2263, 0.6389, 0.8595], ["Y", "4e", 0.2952, 0.0834, 0.814], ["N", "4e", 0.0195, 0.0122, 0.2698], ["N", "4e", 0.0853, 0.2392, 0.7457], ["Te", "4e", 0.2218, 0.6519, 0.6018], ["Te", "4e", 0.3539, 0.5182, 0.103], ["Te", "4e", 0.4445, 0.1632, 0.0716]], "relaxed_in": "r²SCAN+rVV10", "starting_structure": "a guess, made by putting other elements into another crystal's structure, and relaxing or resizing it with learned potentials"}, "values": {"band_gap_eV": 2.3, "gap_type": "indirect", "valence_top_at": "Γ", "conduction_bottom_at": "near k = (0.44, 0.01, −0.21)", "least_direct_gap_eV": 2.41, "least_direct_gap_at": "near k = (0.31, 0, −0.2)", "band_gap_with_spin_orbit_eV": 2.18, "least_direct_gap_with_spin_orbit_eV": 2.32}, "ground_state": {"method": "r²SCAN+rVV10", "program": "dft", "energy_above_hull_meV_per_atom": 1, "band_gap_eV": 1.88, "band_gap_with_spin_orbit_eV": 1.78, "magnetic_order": "none"}, "run_times": {"this_property": ["HSE06 single point with band energies, 2 runs (36 atoms): 24 s (4 k-points, bands at 2 k-points) and 45 s (6 k-points, bands at 8 k-points) on 32 vCPUs (AMD EPYC).", "HSE06+SOC single point with band energies (36 atoms, 4 k-points, bands at 2 k-points): 3.6 min on 32 vCPUs (Intel Xeon).", "Together these used 2.5 vCPU-hours."]}}